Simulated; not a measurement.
{"material": "P-4m2 AlInAs₂(112) [zincblende (110)] on R-3 Ba₂BiSbO₆(11-20)", "family": "junctions of semiconductors and insulators", "design": {"substrate": "Ba2BiSbO6", "film": "AlInAs2", "fit": 1}, "method": "One abrupt interface between two stoichiometric slabs in vacuum, at 0 K, with the film strained to the substrate. Indices are on the axes of each space group's standard setting. Each crystal was relaxed beforehand in r²SCAN+rVV10 in VASP. The learned potential PET-MAD ranked its faces and endings, and with D3 chose the arrangement, and but for magnetic metals and some other magnets set the film's thinning and inner displacements and each slab's far face, which DFT holds as they are. r²SCAN+rVV10 in our DFT code (PAW, 480 eV, dipole correction) relaxed up to 6 Å on each side of the interface, and the same atoms of each slab alone, for up to three pairs of endings. The values are those of the pair with the highest work of separation less the cost of its two cuts, which is the potential's less what the bare slabs gain in DFT. Band edges are those of the unstrained bulk crystals in HSE06, plus any spin–orbit shift, lined up by the atoms' potentials in each slab's middle, and followed to the interface along any field there. The spin–orbit shifts of Ba₂BiSbO₆ are HSE06's own, on that build. They're how far the whole zone's edges move, against the mean potential, when the coupling is turned on. The spin–orbit shifts of AlInAs₂ are from r²SCAN in VASP.", "check_against_measurements": {"summary": "The valence offsets were compared with published measurements on 103 pairs, whatever face was measured, and the conduction offsets on 40, many of them derived from measured gaps. They were 0.91 and 0.93 eV off (root mean square). Half of the valence offsets were within 0.38 eV, but 19 missed by over 1 eV, and the worst by 3.9 eV. Sorted afterwards, those with a face that is said to be made neutral by a partly filled plane, or with a warning of a field, did no better than predicting no change, and those with a gap of over 6 eV were about 1.2 eV off. The work and the dipole are unchecked. About a fifth of the library was added after this comparison: most of its magnets, ordered alloys and semimetals, every crystal of over 24 atoms, and those with Pr, Nd or a noble gas.", "properties": {"valence offset": {"bar": "missed, with a mean error in a change of 0.92 eV, against a bar of 0.35 and 1.76 for predicting no change", "least_change_taken_as_resolved": "0.95 eV"}, "conduction offset": {"bar": "missed, with a mean error in a change of 0.70 eV, against a bar of 0.35 and 1.42 for predicting no change", "least_change_taken_as_resolved": "0.95 eV"}}}, "warnings": ["AlInAs₂ is a small ordered cell, which stands for a crystal whose mixed atoms are usually disordered. Its gap and band edges may differ from a random one's by a few tenths of an eV.", "Nothing tests how far the two crystals would react in time, or whether this interface could be grown. Other faces, endings or oxygen contents can give very different values."], "caution": "Some of these results are doubtful; see the notes after them.", "substrate": {"formula": "Ba2BiSbO6", "space_group": "R-3", "lattice_lengths_A": [6.066, 6.066, 14.669], "face": "(11-20)", "cells_in_the_ending": 1, "outer_planes_before_relaxing": "O₂, Ba₂BiSbO at 1.7 Å, O at 2.1 Å (the cut goes through a plane of O₃, and leaves it partly filled, with O₂)", "on_the_relaxed_bare_face": "each element's outermost atom lies at a depth of 0.0 Å for O, 0.8 Å for Bi, 1.1 Å for Ba and 1.3 Å for Sb", "hse06_gap_eV": 2.59, "r2scan_rvv10_gap_without_spin_orbit_coupling_eV": 2.34, "spin_orbit_coupling_included": true, "bare_ionisation_energy_eV": 5.74, "bare_electron_affinity_eV": 3.14}, "film": {"formula": "AlInAs2", "space_group": "P-4m2", "lattice_lengths_A": [4.14, 4.14, 5.898], "face": "(112)", "cells_in_the_ending": 1, "outer_planes_before_relaxing": "AlInAs₂, AlInAs₂ at 2.2 Å", "on_the_relaxed_bare_face": "each element's outermost atom lies at a depth of 0.0 Å for As, 0.7 Å for In and 0.8 Å for Al", "note": "The lattice lengths are the unstrained crystal's, and the bare levels the strained film's.", "hse06_gap_eV": 1.4, "r2scan_rvv10_gap_without_spin_orbit_coupling_eV": 1.22, "spin_orbit_coupling_included": true, "bare_ionisation_energy_eV": 5.44, "bare_electron_affinity_eV": 4.04}, "fit": "1 cell of AlInAs₂(112) on 1 of Ba₂BiSbO₆(11-20), with [1-10] along [1-10-1], in 51.4 Å² and 104 atoms; the film is strained by +3.4% and +2.1% in the plane and −1.7% along its normal", "values": {"valence_offset_eV": 0.94, "conduction_offset_eV": -0.25, "work_of_separation_J_per_m2": 1.17, "shortest_distance_across_A": 1.73, "interface_dipole_eV": 0.65, "alignment": "straddling (type I), with the lower conduction edge in AlInAs₂ and the higher valence edge in AlInAs₂"}, "standard_errors": {"work_of_separation_J_per_m2": 0.03, "valence_offset_eV": 0.25, "conduction_offset_eV": 0.25, "interface_dipole_eV": 0.29, "shortest_distance_across_A": 0.03}, "definitions": {"valence_offset_eV": "The film's valence edge less the substrate's.", "conduction_offset_eV": "The film's conduction edge less the substrate's.", "work_of_separation_J_per_m2": "The energy to part the interface into two relaxed slabs, with the film still strained.", "shortest_distance_across_A": "The shortest distance between an atom of the substrate and one of the film.", "interface_dipole_eV": "How far joining raises the film's levels against the substrate's, from where a common vacuum level puts them.", "standard_errors": "Rough allowances for tied endings, a field in a slab, charge in r²SCAN's bands or a semimetal's gap on the k-mesh. They aren't statistical, and leave out the method's own error."}, "search": ["the learned potential PET-MAD, with D3's dispersion, relaxed 32 placings of 2 pairs of endings, and has a work of separation of 1.23 J/m² for this one", "Ba₂BiSbO₆ ends, before relaxing and in one cell of its face, in O₂, Ba₂BiSbO at 1.7 Å, O at 2.1 Å (the cut goes through a plane of O₃, and leaves it partly filled, with O₂)", "AlInAs₂ ends, before relaxing and in one cell of its face, in AlInAs₂, AlInAs₂ at 2.2 Å", "AlInAs₂'s indices are on its ordered cell's axes, and its (112) is the (110) face of its parent zincblende"], "other_endings": ["in the same DFT with Ba₂BiSbO₆ ending in O₂, Ba₂BiSbO at 1.4 Å, O at 1.8 Å, O₃ at 2.9 Å (the cut goes through a plane of O₄, and leaves it partly filled, with O₂), which ranks 0.00 J/m² behind: valence offset +1.44 eV, conduction offset +0.25 eV, dipole +1.24 eV and work of separation 1.10 J/m², with a bare ionisation energy of 5.65 eV for Ba₂BiSbO₆ and Al–O nearest across (its joined cell's furthest atom, of O, moved 2.76 Å; less sure, for a rearranged joined cell)", "another pair of endings ties with the first, in this ranking or in the potential's alone, so its values could have come first"], "bonding": "shortest distance across 1.73 Å (Al–O, the film's atom first); contacts within 1.17 times their covalent radii and 0.7 Å of both atoms' shortest: Al–O 1.9 per nm² at 1.73 Å, As–O 1.9 per nm² at 1.85 Å, In–O 1.9 per nm² at 2.12 Å, As–Ba 3.9 per nm² at 3.60–3.89 Å", "structure": {"cell_A": [[6.014, 0.0, 0.0], [-0.103, 8.542, 0.0], [0.0, 0.0, 53.76]], "symbols": "O O O Ba Ba Bi Sb O O O O O O Ba Ba Bi Sb O O O O O O Ba Ba Bi Sb O O O O O O Ba Ba Bi Sb O O O O O O Ba Ba Bi Sb O O O O O O Ba Ba Bi Sb O O O As In Al As As In Al As As In Al As As In Al As As In Al As As In Al As As In Al As As In Al As As In Al As As In Al As As In Al As", "substrate_atoms": 60, "positions_from_the_learned_potential_A": [[5.29, 4.3, 6.98], [1.67, 0.01, 7.05], [3.27, 2.02, 8.2], [0.33, 2.19, 8.05], [0.26, 6.42, 8.09], [3.45, 4.27, 7.83], [3.13, 0.03, 8.26], [3.19, 6.58, 8.3], [2.1, 0.08, 9.91], [4.43, 4.21, 9.75], [4.99, 0.06, 8.87], [1.36, 4.19, 9.78], [-0.06, 6.31, 10.92], [2.94, 6.3, 11.1], [3.0, 2.32, 11.11], [0.09, 0.0, 11.16], [5.95, 4.31, 11.11], [5.94, 2.33, 11.35], [4.42, 4.46, 12.39], [1.65, 8.32, 12.64], [1.21, 4.49, 12.68], [4.45, 8.35, 12.92], [3.0, 1.98, 13.89], [5.98, 2.13, 14.17], [-0.07, 6.41, 14.17], [2.96, 4.27, 14.17], [3.01, 0.0, 14.17], [2.91, 6.56, 14.46], [1.46, 0.19, 15.42], [4.71, 4.05, 15.67], [4.26, 0.22, 15.71], [1.5, 4.08, 15.96], [-0.06, 6.25, 16.92], [2.92, 6.4, 17.21], [2.99, 2.14, 17.21], [6.01, 0.0, 17.21], [5.96, 4.27, 17.21], [5.97, 2.29, 17.5], [4.42, 4.46, 18.46], [1.65, 8.32, 18.7], [1.21, 4.49, 18.75], [4.45, 8.35, 18.99], [2.89, 1.98, 19.93], [5.97, 2.05, 20.25], [-0.06, 6.46, 20.09], [2.95, 4.24, 20.24], [2.9, 8.54, 20.26], [2.88, 6.55, 20.5], [1.52, 0.13, 21.61], [4.55, 3.59, 22.01], [4.3, 0.31, 21.74], [1.4, 4.06, 21.97], [5.36, 6.17, 22.53], [2.77, 6.4, 23.23], [2.88, 2.01, 23.34], [5.78, 8.34, 23.4], [5.88, 4.37, 23.24], [0.33, 1.93, 24.22], [0.72, 6.87, 24.88], [3.81, 8.38, 24.63], [4.23, 0.33, 46.78], [5.25, 6.6, 46.06], [5.33, 2.38, 46.0], [4.0, 4.35, 46.63], [1.27, 2.44, 44.54], [2.75, 0.22, 44.57], [2.71, 4.48, 44.53], [1.23, 6.51, 44.38], [4.22, 4.57, 42.52], [5.69, 2.33, 42.4], [5.69, 6.61, 42.41], [4.26, 0.09, 42.37], [1.2, 6.68, 40.47], [2.68, 4.46, 40.39], [2.77, 0.18, 40.39], [1.26, 2.21, 40.31], [4.29, 0.26, 38.43], [5.66, 6.58, 38.35], [5.75, 2.3, 38.35], [4.24, 4.33, 38.27], [1.26, 2.38, 36.38], [2.74, 0.15, 36.3], [2.72, 4.42, 36.3], [1.21, 6.45, 36.22], [4.24, 4.5, 34.34], [5.72, 2.27, 34.26], [5.7, 6.54, 34.26], [4.29, 0.03, 34.18], [1.2, 6.62, 32.3], [2.68, 4.39, 32.22], [2.77, 0.12, 32.22], [1.26, 2.15, 32.14], [4.27, 0.21, 30.23], [5.62, 6.51, 30.22], [5.76, 2.25, 30.18], [4.26, 4.25, 30.11], [1.26, 2.38, 28.21], [2.57, 0.09, 28.18], [2.81, 4.37, 28.12], [1.25, 6.31, 28.2], [4.09, 4.53, 26.01], [5.64, 2.35, 26.17], [5.8, 6.41, 26.26], [4.34, 8.5, 26.37]], "relaxed_positions_A": [[5.29, 4.3, 6.98], [1.67, 0.01, 7.05], [3.27, 2.02, 8.2], [0.33, 2.19, 8.05], [0.26, 6.42, 8.09], [3.45, 4.27, 7.83], [3.13, 0.03, 8.26], [3.19, 6.58, 8.3], [2.1, 0.08, 9.91], [4.43, 4.21, 9.75], [4.99, 0.06, 8.87], [1.36, 4.19, 9.78], [-0.06, 6.31, 10.92], [2.94, 6.3, 11.1], [3.0, 2.32, 11.11], [0.09, 0.0, 11.16], [5.95, 4.31, 11.11], [5.94, 2.33, 11.35], [4.42, 4.46, 12.39], [1.65, 8.32, 12.64], [1.21, 4.49, 12.68], [4.45, 8.35, 12.92], [3.0, 1.98, 13.89], [5.98, 2.13, 14.17], [-0.07, 6.41, 14.17], [2.96, 4.27, 14.17], [3.01, 0.0, 14.17], [2.91, 6.56, 14.46], [1.46, 0.19, 15.42], [4.71, 4.05, 15.67], [4.26, 0.22, 15.71], [1.5, 4.08, 15.96], [-0.06, 6.25, 16.92], [2.92, 6.4, 17.21], [2.99, 2.14, 17.21], [6.01, 0.0, 17.21], [5.96, 4.27, 17.21], [5.97, 2.29, 17.5], [4.42, 4.46, 18.46], [1.65, 8.32, 18.7], [1.21, 4.49, 18.75], [4.45, 8.35, 18.99], [2.91, 1.98, 19.91], [5.95, 2.04, 20.27], [-0.07, 6.46, 20.11], [2.93, 4.22, 20.25], [2.89, 8.54, 20.26], [2.86, 6.55, 20.48], [1.5, 0.14, 21.58], [4.52, 3.57, 22.07], [4.28, 0.29, 21.73], [1.35, 4.04, 21.9], [5.35, 6.15, 22.56], [2.76, 6.4, 23.22], [2.85, 2.0, 23.35], [5.78, 8.35, 23.42], [5.88, 4.35, 23.24], [0.33, 1.9, 24.24], [0.74, 6.92, 24.89], [3.83, 8.37, 24.61], [4.24, 0.33, 46.8], [5.26, 6.59, 46.08], [5.34, 2.37, 46.02], [4.01, 4.34, 46.64], [1.28, 2.43, 44.56], [2.77, 0.21, 44.59], [2.72, 4.47, 44.55], [1.24, 6.5, 44.4], [4.23, 4.56, 42.54], [5.7, 2.32, 42.42], [5.7, 6.6, 42.43], [4.27, 0.08, 42.39], [1.22, 6.67, 40.49], [2.7, 4.45, 40.4], [2.78, 0.17, 40.41], [1.27, 2.2, 40.33], [4.3, 0.25, 38.44], [5.68, 6.57, 38.36], [5.76, 2.29, 38.36], [4.25, 4.32, 38.28], [1.27, 2.37, 36.4], [2.75, 0.15, 36.32], [2.73, 4.41, 36.32], [1.22, 6.44, 36.24], [4.25, 4.49, 34.36], [5.73, 2.27, 34.28], [5.71, 6.53, 34.28], [4.31, 0.02, 34.2], [1.22, 6.61, 32.32], [2.7, 4.39, 32.24], [2.78, 0.11, 32.24], [1.27, 2.14, 32.16], [4.28, 0.21, 30.23], [5.62, 6.51, 30.25], [5.77, 2.25, 30.19], [4.26, 4.25, 30.13], [1.28, 2.4, 28.21], [2.56, 0.09, 28.2], [2.83, 4.38, 28.11], [1.25, 6.31, 28.22], [4.11, 4.55, 26.0], [5.63, 2.37, 26.18], [5.83, 6.44, 26.27], [4.35, 8.5, 26.39]], "largest_force_eV_per_A": 0.046}, "notes_on_the_results": {"warnings": ["Ba₂BiSbO₆'s bare levels, and so the dipole, are those of its partly filled plane, and may be far from a real surface's. So may the line-up, where the crystals hardly bond.", "The joined cell has rearranged, moving an atom of O in Ba₂BiSbO₆ by 2.5 Å, and another search could end elsewhere.", "The crystals have begun to react or mix, and the values include that. These atoms have lost at least half of their shortest bonds to their own crystal, and are bonded to the other: 1 O of Ba₂BiSbO₆ (from Sb to In) and 1 O of Ba₂BiSbO₆ (from Sb to Al).", "The comparison with measurements had no search of the whole zone, and took every spin–orbit shift from r²SCAN, so it doesn't test how the edges of Ba₂BiSbO₆ are found here."]}, "run_times": ["structure search with the learned potential PET-MAD and D3 (104 atoms): 529 s on 16 vCPUs (AMD EPYC).", "r²SCAN+rVV10 potentials and edges of a bulk crystal in our DFT code, 2 runs (4 to 10 atoms): 4 to 5 s each on 16 vCPUs (AMD EPYC).", "HSE06 band edges of a bulk crystal in our DFT code, 2 runs (4 to 10 atoms): 7 to 11 s each on 16 vCPUs (AMD EPYC, Intel Xeon).", "r²SCAN+rVV10 relaxation of a slab in our DFT code, 5 runs (44 to 104 atoms): 37 to 1,807 s each on 16 vCPUs (AMD EPYC, Intel Xeon).", "r²SCAN+rVV10 single point of a slab in our DFT code, 5 runs (44 to 104 atoms): 43 to 223 s each on 16 vCPUs (AMD EPYC, Intel Xeon).", "HSE06 band edges of Ba₂BiSbO₆, at listed points and over the zone, in our DFT code (10 atoms): 13 s on 16 vCPUs (AMD EPYC).", "HSE06 band edges of Ba₂BiSbO₆ over the zone, without and with spin–orbit coupling, each started from r²SCAN, in our DFT code (10 atoms): 150 s on 16 vCPUs (Intel Xeon).", "HSE06 band edges of AlInAs₂, at listed points and over the zone, in our DFT code (4 atoms): 10 s on 16 vCPUs (AMD EPYC)."]}